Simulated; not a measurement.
{"material": "perovskite SrTiO₃ with 3 Ba for Sr in 4 formula units, in the lowest arrangement found, stress-free", "wanted": "its energy against competing phases", "series": ["perovskite SrTiO₃ with n times 1 Ba for Sr, in the lowest arrangement found, stress-free: the share changes"], "method": "Plane-wave PAW DFT in VASP 6.6.1 (a patched build, r10), at 0 K and without spin, in a neutral periodic cell, SrBa₃Ti₄O₁₂. It has a cutoff of 600 eV, mostly the GW potentials, a correction for Pulay stress, and 16 k-points, moved a quarter of a step off Γ. The learned potential PET-MAD searched for distortions from 34 shaken starts, and PBEsol relaxed its lowest 3 minima and went on from the lowest. Each functional relaxed the atoms and the lattice itself, and went on downhill wherever a vibration at Γ was unstable, alone or with a strain, whose stiffness was taken from the learned potential. So only distortions with this cell's period were tried. Each other phase has its own search and relaxations, in a cell and on a k-mesh of its own. HSE06's energies are for the r²SCAN+rVV10 structures, as PBEsol's on a fine k-mesh plus the hybrid's change from it on a coarse one.", "definitions": "A formula unit is that of the undoped host, SrTiO₃, with its share of any added or missing atoms. Energies have no zero-point or thermal part, and no surfaces. A cell's framework is the bonds of the cations on Ti's sites, up to 1.3 times each one's mean length. The cell counts as its phase while it keeps most of the ideal framework's bonds, gains few others, and keeps roughly its shape, so it may be tilted, distorted, or rebuilt around a dopant. Coordinations are Hoppe's effective ones. Other compounds of these elements, which weren't tried, may lie lower.", "known_errors": ["These energies have no check against measurements for such oxides.", "In four cases, finer k-meshes moved these energies by up to 1.5 meV per formula unit (6% of that difference), and HSE06's by up to 4 meV (1% of that one).", "A doped cell is one arrangement, and not an average over them. So the arrangement, and the cell's shape, can decide the sign of a change, and of a trend with the share.", "The learned potential slightly favours polar forms. Of the first 135 cells that were searched again from another seed, two ended lower, by 1 and 4 meV per formula unit. "], "a_formula_unit_could_split_into": {"perovskite SrTiO₃": 0.25, "perovskite BaTiO₃": 0.75}, "its energy over the compounds into which it could split, in meV per formula unit": {"r²SCAN+rVV10": 22.8, "PBEsol": 17.5, "LDA": 18.9, "HSE06": 22.1, "methods_agree_on_the_sign": "yes"}, "each_phase_in_r²SCAN+rVV10": {"perovskite": {"space_group": "Pm", "a_b_c_A": [3.981, 3.981, 3.972], "volume_per_formula_unit_A3": 62.95, "mean_bond_A_and_coordination": {"Ba": [2.818, 11.9], "Sr": [2.78, 11.7], "Ti": [1.955, 5.4]}, "framework's_bonds": {"ideal": 24, "lost": 0, "new": 0}, "largest_shift_from_an_ideal_site_A": 0.17, "HSE06_gap_eV": 3.73}, "perovskite SrTiO₃": {"space_group": "Cc", "a_b_c_A": [3.899, 3.899, 3.894], "volume_per_formula_unit_A3": 59.2, "mean_bond_A_and_coordination": {"Sr": [2.743, 11.7], "Ti": [1.949, 5.9]}, "framework's_bonds": {"ideal": 24, "lost": 0, "new": 0}, "largest_shift_from_an_ideal_site_A": 0.13, "HSE06_gap_eV": 3.49}, "perovskite BaTiO₃": {"space_group": "R3m", "a_b_c_A": [4.005, 4.005, 4.007], "volume_per_formula_unit_A3": 64.27, "mean_bond_A_and_coordination": {"Ba": [2.829, 11.9], "Ti": [1.952, 5.1]}, "framework's_bonds": {"ideal": 24, "lost": 0, "new": 0}, "largest_shift_from_an_ideal_site_A": 0.19, "HSE06_gap_eV": 3.87}}, "run_times": ["a search with the learned potential PET-MAD, 3 runs (20 atoms): 81 to 157 s each on 16 vCPUs (AMD EPYC).", "PBEsol relaxation in VASP, 10 runs (20 atoms): 125 to 537 s each on 16 vCPUs (AMD EPYC, Intel Xeon).", "PBEsol forces on displaced atoms in VASP, 8 runs (20 atoms): 767 to 1,445 s each on 16 vCPUs (AMD EPYC).", "r²SCAN+rVV10 relaxation in VASP, 4 runs (20 atoms): 293 to 1,237 s each on 16 vCPUs (AMD EPYC).", "PBEsol permittivity and Born charges by perturbation theory in VASP, 4 runs (20 atoms): 1,011 to 1,709 s each on 16 vCPUs (AMD EPYC, Intel Xeon).", "r²SCAN+rVV10 forces on displaced atoms in VASP, 10 runs (20 atoms): 593 to 1,011 s each on 16 vCPUs (AMD EPYC, Intel Xeon).", "r²SCAN+rVV10 relaxation under constant forces in VASP, 4 runs (20 atoms): 1,134 to 1,364 s each on 16 vCPUs (AMD EPYC, Intel Xeon).", "r²SCAN+rVV10 levels on a fine mesh in VASP (20 atoms): 500 s on 16 vCPUs (AMD EPYC).", "PBEsol relaxation under constant forces in VASP, 2 runs (20 atoms): 228 to 637 s each on 16 vCPUs (AMD EPYC).", "PBEsol levels on a fine mesh in VASP, 4 runs (20 atoms): 173 to 291 s each on 16 vCPUs (AMD EPYC).", "LDA relaxation in VASP, 3 runs (20 atoms): 174 to 856 s each on 16 vCPUs (AMD EPYC, Intel Xeon).", "LDA forces on displaced atoms in VASP, 5 runs (20 atoms): 135 to 752 s each on 16 vCPUs (AMD EPYC).", "LDA permittivity and Born charges by perturbation theory in VASP (20 atoms): 1,667 s on 16 vCPUs (Intel Xeon).", "LDA relaxation under constant forces in VASP, 2 runs (20 atoms): 303 to 417 s each on 16 vCPUs (AMD EPYC).", "LDA levels on a fine mesh in VASP (20 atoms): 188 s on 16 vCPUs (AMD EPYC).", "HSE06 single point in VASP, 3 runs (20 atoms): 292 to 410 s each on 32 vCPUs (AMD EPYC, Intel Xeon).", "dielectric-dependent hybrid single point in VASP (20 atoms): 354 s on 32 vCPUs (AMD EPYC)."]}